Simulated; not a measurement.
{"formula": "CaAu4Al8Si", "space_group": "I4/mmm", "property": "orbital make-up of the electronic states", "method": {"name": "r²SCAN, with Löwdin's projections of the states", "program": "our DFT code", "known_error": "In our tests on 61 crystals, our DFT code and VASP agreed within 0.05 eV on a centre and 1 point on a share nine times in ten, but another choice of orbitals often changes a share by 10 to 60% of itself, and typically moves a centre by 0.1 eV, or by 0.3 for an early metal's d and 0.7 for a metal's p."}, "notes": ["Our DFT code projects the states on free atoms' orbitals, made orthogonal by Löwdin's method, and our own script averages over energy, so counts and shares are approximate.", "A shell's centre is the mean energy of the middle 80% of its filled states, over all its element's atoms, and its marks are the means around their 10% and 90% points. Its count includes its share of the bonds, so a formally empty shell has one too.", "Energies are from the Fermi level, and states are counted down to −12 eV, or −17 for Al 3p and Si 3p. A shell may have gaps between its marks, so its centre is a mean and needn't be a level. Weight in a distant band can pull a mark far out, and the centre too.", "Densities of states are of both spins, and are converged to about 5%, except beside narrow peaks and in dips. Those at the Fermi level are averaged over about 0.1 eV, so beside a steep edge they take in its tail.", "The rest of the states lies in shells that aren't named, such as most elements' outer s, or in no orbital, as between the atoms. Most metals' empty p shells aren't projected on, so their neighbours' counts and shares take in part of that weight.", "The empty d shell of Ca is projected on for the shares, and not for the counts.", "The d shell of Ca is wide enough to take in part of the neighbours' states, so its weight at the Fermi level can be too high.", "These states are calculated without spin–orbit coupling, which would split Au 5d."], "structure": {"cell": {"a": 5.99, "c": 28.853}, "sites": [["Ca", "4d", 0, 0.5, 0.25], ["Au", "2a", 0, 0, 0], ["Au", "2b", 0, 0, 0.5], ["Au", "4e", 0, 0, 0.2076], ["Au", "8g", 0, 0.5, 0.1043], ["Al", "16m", 0.2497, 0.2497, 0.1561], ["Al", "16m", 0.2494, 0.2494, 0.4478], ["Si", "4e", 0, 0, 0.2929]], "relaxed_in": "r²SCAN", "starting_structure": "a guess, made by putting other elements into another crystal's structure, and relaxing or resizing it with learned potentials"}, "values": {"filled_shells": {"Au 5d": {"electrons_per_atom": 9.5, "centre_eV": -6.25, "lower_mark_eV": -7.3, "upper_mark_eV": -4.9}, "Al 3p": {"electrons_per_atom": 2.3, "centre_eV": -3.89, "lower_mark_eV": -8.4, "upper_mark_eV": -0.7}, "Si 3p": {"electrons_per_atom": 3.4, "centre_eV": -3.33, "lower_mark_eV": -6.7, "upper_mark_eV": -1.0}}, "states_at_the_fermi_level_per_eV_per_atom": 0.22, "mean_states_per_eV_per_atom_in_ranges_from_the_fermi_level": {"−1.5 to 0 eV": 0.33, "−0.3 to 0 eV": 0.26, "0 to 0.3 eV": 0.22, "0 to 1.5 eV": 0.18}, "shares_at_the_fermi_level_percent": {"Al 3p": 59, "Ca 3d": 7, "Si 3p": 6, "Au 5d": 5, "the rest": 22}, "states_at_the_fermi_level_per_eV_per_atom_of_its_element": {"Ca 3d": 0.21, "Au 5d": 0.039, "Al 3p": 0.23, "Si 3p": 0.19}}, "ground_state": {"method": "r²SCAN", "program": "our DFT code", "energy_above_hull_meV_per_atom": 0, "magnetic_order": "none"}, "notes_on_the_results": {"notes": ["Within 1.5 eV of the Fermi level the density of states, per eV and atom and averaged over about 0.1 eV, is highest (0.39) at −1.10 eV. Within 1.5 eV of the Fermi level it is lowest (0.10) at +1.15 eV."]}, "run_times": {"this_property": ["Our DFT code, r²SCAN single point with density of states, 2 runs (28 atoms, 6×6×6 k-mesh, 11×11×11 k-mesh for the density of states): 57 s to 2.1 min each on 16 vCPUs.", "Of these, the runs added for the analysis of the shells (methods run: r²SCAN) used 34 vCPU-minutes.", "Of these, the runs added for the analysis of the Fermi level (methods run: r²SCAN) used 15 vCPU-minutes.", "A calculation may also rest on runs that weren't added for it."]}}